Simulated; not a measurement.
{"property": "how strain changes a point defect's energies", "host": "wurtzite GaN", "formula": "GaN", "defect": "Si on a site of Ga paired with an interstitial H", "symbol": "Si_Ga–H_i", "method": "Plane-wave PAW DFT, in a supercell of 156 sites with one k-point away from Γ, Gaussian smearing of 0.01 eV and no symmetry, at 0 K and without vibrations, dispersion or spin–orbit coupling. Each charge starts from its own lowest site, structure and spin, which a search of many sites, rebonded shapes and random moves had found in r²SCAN and HSE06, without strain and with an older build. HSE06 relaxed the atoms to 0.005 eV/Å without strain, and to 0.01 at each strain of the series. DD-r²SCAN and r²SCAN each moved the atoms again, without strain. Each method has its own lattice and elastic constants, and its cutoff's middle is 510 eV in HSE06, 570 eV in DD-r²SCAN and 570 eV in r²SCAN. DD-r²SCAN is a dielectric-dependent global hybrid on r²SCAN, whose 18.4% of exact exchange is the inverse of r²SCAN's optical permittivity. G₀W₀ gives only the slope of the host's gap, on r²SCAN's orbitals and lattice and among 6×6×2 k-points, and warned that its gap or screening isn't converged. Each relaxed cell was searched for lower electronic states. A strained one starts from the unstrained structure and magnetic order, so another form may come lower under strain. Dipoles come from the stress less the perfect supercell's, averaged over the defect's own symmetry. Charged formation energies have Kumagai and Oba's correction, with r²SCAN's static permittivity and its slope in the strain. Their dipoles take the band edge's own slope, in place of the program's estimated offset.", "known_error": "Against measurements, and as a share of their mean size, HSE06 missed the volumes of 12 dopants in Si, Ge, GaAs and diamond by 20% on average, the pressure shifts of 16 levels in Si, Ge, GaAs and InP by 19%, and the traceless dipoles of 6 defects in Si and diamond by 26%, with every clear sign right. Most of those levels' shifts are largely the band's own. No other host was checked, and so no oxide or nitride.", "definitions": "Strain and stress are positive in tension. The conventional cell's a lies along x and its b in the plane of x and y, and tensors are listed as xx, yy, zz, yz, xz and xy. The elastic dipole is minus the formation energy's slope in the strain, with the atoms' chemical potentials fixed. The relaxation volume is that energy's slope in the pressure, where 1 Å³ is 6.24 meV/GPa. It's the crystal's change of volume at a fixed number of sites. An atom's listed neighbours are only its nearest, and may leave out bonds that are over about a tenth longer. A charged defect's values depend on where its electrons go, and have the Fermi level tied to the valence band's top unless they name the conduction band. Where a strain splits either edge, dipoles and slopes take its mean, while the series takes the highest valence state and the lowest conduction one. Under biaxial strain the crystal is a film on the named plane with a free face, and under uniaxial stress a bar along the named direction with free sides, both by linear elasticity. Slopes are for the printed orientation under each equivalent plane or direction. The series takes at each sign the one that lowers the energy most, as if the defect could turn. Each charge is oriented and turned by itself, so the difference of two charges' printed slopes needn't be a level's. The values hold only for the printed form and its copies under the host's symmetry. Any form on an unlike site or along an unlike bond (basal instead of along c, or the reverse) wasn't strained, though it can lie close in energy and have slopes of the other sign.", "notes": ["At the charge +2: In the search this pair lay above its separated parts at every Fermi level, so it isn't bound, and would last only while they can't move."], "host_crystal": {"space_group": "P6_3mc", "a_b_c_Å": {"HSE06": [3.185, 3.185, 5.178], "DD-r²SCAN": [3.171, 3.171, 5.157], "r²SCAN": [3.184, 3.184, 5.184]}, "volume_per_atom_Å3": {"HSE06": 11.37, "DD-r²SCAN": 11.23, "r²SCAN": 11.38}, "bulk_modulus_GPa": {"HSE06": 199, "DD-r²SCAN": 209, "r²SCAN": 196}, "elastic_constants_in_HSE06_GPa": {"C11": 368, "C12": 134, "C13": 96, "C33": 402, "C44": 101, "C66": 117}, "band_gap_eV": {"HSE06": 3.22, "DD-r²SCAN": 3.81, "r²SCAN": 2.37}, "gap_under_pressure_meV_per_GPa": {"HSE06": 38.6, "DD-r²SCAN": 37.6, "r²SCAN": 35.7, "G₀W₀": 46.2}, "dipole_to_add_per_unit_charge_for_the_conduction_band_in_HSE06_eV": [5.9, 5.9, 11.2, 0.0, 0.0, 0.0]}, "states": [{"charge": 2, "net_spin_μB": 0, "structure_in_HSE06": {"point_group_within_0.1_Å": "m", "in_words": "One Si has 4 N at 1.76 to 1.79 Å, and lies on a site of Ga, which in the perfect crystal has 4 neighbours at a mean 1.95 Å. One H lies between the sites, with 1 N at 1.01 Å. The host's other largest moves are Ga by 0.76 Å and N by 0.33 Å.", "nearest_atoms_Å": ["Si -0.01 -0.84 0.73", "H 0.01 0.84 -0.73", "N 0.00 0.90 0.28", "N -0.01 -0.79 2.49", "N -1.46 -1.60 0.07", "N 1.44 -1.60 0.07", "Ga -0.01 1.11 -2.71"]}, "Bader_charges_and_volumes_in_HSE06": "Si +3.13 e and 3.5 Å³; H +0.29 e and 2.8 Å³; the perfect host's Ga +1.69 e and 9.1 Å³; the perfect host's N -1.69 e and 13.7 Å³", "elastic_dipole_eV": {"HSE06": [3.3, 4.0, 2.3, -2.0, 0.0, 0.0], "DD-r²SCAN": [3.6, 4.4, 2.2, -2.0, 0.0, 0.0], "r²SCAN": [4.2, 4.9, 2.7, -1.8, 0.0, 0.0]}, "relaxation_volume_Å3": {"HSE06": 2.6, "DD-r²SCAN": 2.6, "r²SCAN": 3.2}, "relaxation_volume_with_the_Fermi_level_at_the_conduction_band_Å3": {"HSE06": 15.0, "DD-r²SCAN": 14.7, "r²SCAN": 14.6}, "slopes_of_the_formation_energy": {"meV_per_%_of_biaxial_strain": {"(0 0 1)": {"HSE06": -63, "DD-r²SCAN": -69, "r²SCAN": -78}}, "meV_per_%_of_strain_under_uniaxial_stress": {"[1 0 0]": {"HSE06": -17, "DD-r²SCAN": -19, "r²SCAN": -22}, "[1 1 0], [0 1 0]": {"HSE06": -24, "DD-r²SCAN": -26, "r²SCAN": -29}}}}, {"charge": 0, "net_spin_μB": 0, "structure_in_HSE06": {"point_group_within_0.1_Å": "m", "in_words": "One H lies between the sites, with 1 Si at 1.59 Å. One Si has 1 H at 1.59 Å and 4 N at 1.82 to 1.94 Å, and lies 0.24 Å from a site of Ga, which in the perfect crystal has 4 neighbours at a mean 1.95 Å.", "nearest_atoms_Å": ["H 0.00 -0.74 0.29", "Si 0.00 0.74 -0.29", "N 1.55 0.15 -1.04", "N -1.55 0.15 -1.04", "N 0.00 1.04 1.51", "N 0.00 2.57 -0.92"]}, "Bader_charges_and_volumes_in_HSE06": "H -0.72 e and 5.0 Å³; Si +3.08 e and 3.6 Å³", "elastic_dipole_eV": {"HSE06": [-3.1, -5.9, -1.3, 1.2, 0.0, 0.0], "DD-r²SCAN": [-3.1, -5.9, -1.0, 1.2, 0.0, 0.0], "r²SCAN": [-2.8, -5.5, -0.9, 1.2, 0.0, 0.0]}, "relaxation_volume_Å3": {"HSE06": -2.7, "DD-r²SCAN": -2.6, "r²SCAN": -2.5}, "slopes_of_the_formation_energy": {"meV_per_%_of_biaxial_strain": {"(0 0 1)": {"HSE06": 84, "DD-r²SCAN": 85, "r²SCAN": 79}}, "meV_per_%_of_strain_under_uniaxial_stress": {"[1 0 0]": {"HSE06": 11, "DD-r²SCAN": 10, "r²SCAN": 9}, "[1 1 0], [0 1 0]": {"HSE06": 37, "DD-r²SCAN": 38, "r²SCAN": 35}}}}], "levels": [{"transition": "(+2/0)", "above_the_valence_band_eV": {"HSE06": 2.33, "DD-r²SCAN": 2.52, "r²SCAN": 1.73}, "growth_of_its_distance_from_the_valence_band_meV_per_GPa": {"HSE06": -17, "DD-r²SCAN": -16, "r²SCAN": -18}, "growth_of_its_distance_from_the_conduction_band_meV_per_GPa": {"HSE06": 55, "DD-r²SCAN": 54, "r²SCAN": 53}}], "agreement_of_the_methods": "Each of the defect's volumes and slopes has 3 methods. Of the 11 that aren't close to zero, they agree on every sign, and their range is a median 9% of the largest size. They agree on the order of the charges' volumes.", "series_in_HSE06": {"hydrostatic_pressure": {"volume_change_%": [-1.5, 0.0, 1.5], "pressure_GPa": [3.09, 0.0, -2.88], "band_gap_eV": [3.341, 3.225, 3.11], "charge_+2": {"change_in_formation_energy_meV": [47, 0, -47], "the_same_at_the_conduction_band_meV": [279, 0, -277], "mean_distance_from_Si_to_its_4_nearest_N_Å": [1.764, 1.771, 1.778], "mean_distance_from_H_to_its_1_nearest_N_Å": [1.008, 1.009, 1.01]}, "charge_0": {"change_in_formation_energy_meV": [-52, 0, 50], "mean_distance_from_H_to_its_1_nearest_Si_Å": [1.589, 1.592, 1.594], "mean_distance_from_Si_to_its_1_nearest_H_Å": [1.589, 1.592, 1.594]}, "(+2/0)_above_the_valence_band_eV": [2.277, 2.327, 2.375]}, "biaxial_strain_on_(0 0 1)": {"strain_%": [-2.0, -1.0, 0.0, 1.0, 2.0], "stress_GPa": [-9.77, -4.71, 0.0, 4.37, 8.4], "volume_change_per_unit_strain": 1.52, "band_gap_eV": [3.321, 3.282, 3.225, 3.094, 2.944], "rise_of_the_valence_top_beyond_its_mean_slope_meV": [15, 4, 0, 62, 137], "charge_+2": {"change_in_formation_energy_meV": [153, 72, 0, 55, 132], "the_same_at_the_conduction_band_meV": [345, 186, 0, -207, -430], "mean_distance_from_Si_to_its_4_nearest_N_Å": [1.756, 1.764, 1.771, 1.779, 1.786], "mean_distance_from_H_to_its_1_nearest_N_Å": [1.008, 1.008, 1.009, 1.01, 1.01]}, "charge_0": {"change_in_formation_energy_meV": [-178, -87, 0, 81, 156], "mean_distance_from_H_to_its_1_nearest_Si_Å": [1.584, 1.589, 1.592, 1.594, 1.595], "mean_distance_from_Si_to_its_1_nearest_H_Å": [1.584, 1.589, 1.592, 1.594, 1.595]}, "(+2/0)_above_the_valence_band_eV": [2.161, 2.247, 2.327, 2.339, 2.339]}, "uniaxial_stress_along_[1 0 0]_unless_another_is_named": {"strain_%": [-1.0, 0.0, 1.0], "stress_GPa": [-3.15, 0.0, 3.02], "volume_change_per_unit_strain": 0.52, "band_gap_eV": [3.206, 3.225, 3.166], "rise_of_the_valence_top_beyond_its_mean_slope_meV": [39, 0, 36], "charge_+2": {"direction": ["[1 0 0]", null, "[1 1 0]"], "change_in_formation_energy_meV": [95, 0, 45], "the_same_at_the_conduction_band_meV": [57, 0, -73], "mean_distance_from_Si_to_its_4_nearest_N_Å": [1.769, 1.771, 1.774], "mean_distance_from_H_to_its_1_nearest_N_Å": [1.009, 1.009, 1.009]}, "charge_0": {"direction": ["[1 1 0]", null, "[1 0 0]"], "change_in_formation_energy_meV": [-38, 0, 10], "mean_distance_from_H_to_its_1_nearest_Si_Å": [1.587, 1.592, 1.585], "mean_distance_from_Si_to_its_1_nearest_H_Å": [1.587, 1.592, 1.585]}, "(+2/0)_above_the_valence_band_eV": [2.26, 2.327, 2.309]}}, "run_times": ["HSE06 relaxation and search for lower states of the perfect supercell, in the DFT code (156 atoms): 30 s on one H200.", "HSE06 relaxation and search for lower states, in the DFT code, 2 runs (157 atoms): 40 to 42 s each on one H100.", "HSE06 relaxations and searches for lower states under strain of the perfect supercell, in the DFT code, 3 runs (156 atoms): 46 to 88 s each on one H200.", "HSE06 relaxations and searches for lower states under strain of the perfect supercell, in the DFT code (156 atoms): 52 s on one H100.", "HSE06 relaxations and searches for lower states under strain, in the DFT code, 2 runs (157 atoms): 180 to 224 s each on one H100.", "DD-r²SCAN relaxation and search for lower states of the perfect supercell, in the DFT code (156 atoms): 40 s on one H200.", "DD-r²SCAN relaxation and search for lower states, in the DFT code, 2 runs (157 atoms): 37 to 41 s each on one H100.", "r²SCAN relaxation and search for lower states of the perfect supercell, in the DFT code (156 atoms): 181 s on 8 vCPUs (AMD EPYC).", "r²SCAN relaxation and search for lower states, in the DFT code, 2 runs (157 atoms): 170 to 271 s each on 8 vCPUs (AMD EPYC, Intel Xeon)."]}